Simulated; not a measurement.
{"subject": "Diffusion of Mo's own atoms along the Σ3 (111)[1-10] symmetric tilt boundary of Mo (bcc)", "series": ["Solutes and the host's own atoms diffusing along the Σ3 (111)[1-10] symmetric tilt boundary of Mo (bcc), in which the moving element changes", "Diffusion of the host's own atoms along grain boundaries of Mo (bcc), in which the boundary changes", "Diffusion of the host's own atoms along the Σ3 (111)[1-10] symmetric tilt boundary of metals, in which the host changes"], "method": "Plane-wave PAW r²SCAN, at a cutoff of 450 eV, with no spin–orbit coupling, zero-point energy, tunnelling or entropy. The periodic cell has 120 sites and one defect, 8.9 Å from its images. Its size is fixed, as are the atoms at its second boundary, 13.9 Å away. The perfect crystal's cell has 128 sites, and meshes that are about as dense. A learned potential proposed the defect's forms and the hops between them, some of several atoms at once, within about 4.5 Å of the boundary. An optimiser of ours then relaxed on r²SCAN's forces the forms that might be lowest, and the forms and saddles of the lowest routes, aiming at 0.03 eV/Å, on 6 k-points and with a Gaussian smearing of 0.25 eV. Those runs had no spin. Each relaxed hop was traced from end to end, in steps that move no atom by more than about 1 Å, so a short one may have no points but its ends and its top. No frequencies were calculated. Each energy is a single point on 30 k-points, with a search for lower electronic states, extrapolated from a smearing of 0.15 eV. There the program solves a few k-points and interpolates to the rest, and the search's trials take a coarser mesh. The other methods are such single points on r²SCAN's deciding structures, on 30 k-points, scaled to their own volume of Mo: PBEsol (300 eV, lengths × 0.9932) and RPBE (300 eV, lengths × 1.008). Lengths, charges and moments are r²SCAN's. A route is a chain of hops that carries the defect on without end, at least partly along the named direction, and its migration barrier is its highest point over that defect's lowest form. An activation energy adds the cost of forming that defect, with the host's atoms taken from or given to the perfect crystal.", "known_errors": "In random cases without a gap, a second search, twice as hard and on another potential, changed the easiest direction's value by 0.03 eV on average (2% of the mean value), and by over 0.1 eV in 4 of 32, and the other direction's by 0.02 eV on average (1% of the mean value), and by over 0.1 eV in 3 of 32. In tests, mostly of metals' grain boundaries, a new search in a cell of about twice the area changed the easiest direction's value by 0.15 eV on average (8% of the mean value), and by over 0.1 eV in 7 of 12, and the other direction's by 0.13 eV on average (6% of the mean value), and by over 0.1 eV in 3 of 11. One ordered boundary or interface at 0 K isn't a real one, which is more disordered and has many routes.", "lab_check": "This sort missed its lab check, of activation energies in metals. Differences between guests in one metal were off by 0.41 eV, or 148% of their measured size. Differences between metals' self-diffusion were off by 0.50 eV, or 54% of their measured size. Most guests' measurements are of the triple product, which includes segregation, and were compared with the route's top over the guest in the perfect crystal. The median of three of our higher-energy boundaries stood for a polycrystal. Each was taken in its easiest direction, though a real polycrystal needs the harder ones too.", "clean_boundary": {"method": "r²SCAN", "crystal": "bcc", "sigma": 3, "disorientation_deg": 60.0, "energy_J_m2": 2.026, "excess_volume_A": 0.26, "work_of_separation_J_m2": 4.41, "roomiest_hole_radius_A": 2.1, "roomiest_hole_radius_in_the_bulk_A": 1.76, "repeat_in_coincidence_cells": 1, "found_by": "A search of 2,861 trials on interatomic potentials, ranked by the learned PET-MAD, varied the grains' slide, the boundary's number of atoms and its repeat, at the crystal's composition. r²SCAN relaxed the lowest candidates, and this is the lowest of those that ended soundly, or the simplest that ties with it. Another form lies within 3% of its energy."}, "in_the_perfect_crystal": [{"defect": "the Mo vacancy", "searched": {"PET-MAD": {"starts": 5, "forms": 1, "paths": 2}, "r²SCAN": {"forms": 1, "paths": 1}}, "forms": [{"form": "A", "emptiest_Mo_site_before_it_was_emptied": {"neighbours_A": {"Mo": [2.73, 2.73, 2.73, 2.73, 2.73, 2.73, 2.73, 2.73, 3.15, 3.15, 3.15, 3.15, 3.15, 3.15]}, "next_atom_beyond_those_A": 4.46, "Voronoi_volume_A3": 15.6}, "nearest_atom_to_that_site_now_A": 2.71, "over_the_lowest_form_eV": {"r²SCAN": 0.0}}], "formation_energy_eV": {"r²SCAN": 3.06, "PBEsol": 2.98, "RPBE": 2.76}, "main_hops": [{"hop": 1, "between_forms": ["A", "A"], "atoms_that_move_A": [["Mo", 2.7]], "Mo_at_the_top": {"neighbours_A": {"Mo": [2.65, 2.65, 2.66, 2.68, 2.68, 2.69]}, "next_atom_beyond_those_A": 3.27, "Voronoi_volume_A3": 19.3, "Bader_charge_e": 0.13}, "top_over_its_two_ends_eV": {"r²SCAN": [1.35, 1.35]}, "top_over_the_lowest_form_eV": {"r²SCAN": 1.35}}], "lowest_route_in_any_direction": {"hops_in_a_repeat": 1, "repeat_A": 2.74, "highest_hop": 1, "migration_barrier_eV": {"r²SCAN": 1.35, "PBEsol": 1.24, "RPBE": 1.19}}}, {"defect": "the Mo interstitial", "searched": {"PET-MAD": {"starts": 39, "forms": 3, "paths": 282}, "r²SCAN": {"forms": 3, "paths": 6, "further_tops_looked_at": 29}}, "forms": [{"form": "A", "Mo_atom_farthest_off_a_site": {"neighbours_A": {"Mo": [2.22, 2.28, 2.49, 2.63, 2.63, 2.77, 2.78]}, "next_atom_beyond_those_A": 3.04, "Voronoi_volume_A3": 13.9, "from_the_nearest_Mo_site_A": 1.11, "Bader_charge_e": -0.23}, "host_atoms_well_off_their_sites": 2, "over_the_lowest_form_eV": {"r²SCAN": 0.0}}, {"form": "B", "Mo_atom_farthest_off_a_site": {"neighbours_A": {"Mo": [2.22, 2.28, 2.49, 2.63, 2.63, 2.77, 2.77]}, "next_atom_beyond_those_A": 3.03, "Voronoi_volume_A3": 13.9, "from_the_nearest_Mo_site_A": 1.11, "Bader_charge_e": -0.23}, "host_atoms_well_off_their_sites": 2, "over_the_lowest_form_eV": {"r²SCAN": 0.0}}], "formation_energy_eV": {"r²SCAN": 7.97, "PBEsol": 7.82, "RPBE": 7.41}, "main_hops": [{"hop": 1, "between_forms": ["A", "B"], "atoms_that_move_A": [["Mo", 0.72]], "Mo_at_the_top": {"neighbours_A": {"Mo": [2.25, 2.25, 2.54, 2.54, 2.7, 2.7, 2.85, 2.86]}, "next_atom_beyond_those_A": 3.25, "Voronoi_volume_A3": 13.9, "Bader_charge_e": -0.26}, "top_over_its_two_ends_eV": {"r²SCAN": [0.07, 0.07]}, "top_over_the_lowest_form_eV": {"r²SCAN": 0.07}}], "lowest_route_in_any_direction": {"hops_in_a_repeat": 2, "repeat_A": 5.46, "highest_hop": 1, "migration_barrier_eV": {"r²SCAN": 0.07, "PBEsol": 0.05, "RPBE": 0.06}}}], "at_the_boundary": [{"defect": "the Mo vacancy", "searched": {"PET-MAD": {"starts": 41, "forms": 13, "paths": 100}, "r²SCAN": {"forms": 10, "paths": 10, "further_tops_looked_at": 16}}, "forms": [{"form": "A", "emptiest_Mo_site_before_it_was_emptied": {"height_A": 1.22, "neighbours_A": {"Mo": [2.44, 2.57, 2.66, 2.67, 2.67, 2.74, 2.83, 2.96, 3.05, 3.05, 3.05]}, "next_atom_beyond_those_A": 3.89, "Voronoi_volume_A3": 15.4}, "nearest_atom_to_that_site_now_A": 2.19, "host_atoms_well_off_their_sites": 4, "over_the_lowest_form_eV": {"r²SCAN": 0.0}}, {"form": "B", "emptiest_Mo_site_before_it_was_emptied": {"height_A": 1.21, "neighbours_A": {"Mo": [2.44, 2.57, 2.66, 2.67, 2.67, 2.73, 2.87, 2.95, 3.05, 3.05, 3.05]}, "next_atom_beyond_those_A": 3.91, "Voronoi_volume_A3": 15.4}, "nearest_atom_to_that_site_now_A": 1.95, "over_the_lowest_form_eV": {"r²SCAN": 0.2}}, {"form": "C", "emptiest_Mo_site_before_it_was_emptied": {"height_A": 1.22, "neighbours_A": {"Mo": [2.44, 2.57, 2.66, 2.67, 2.67, 2.74, 2.83, 2.96, 3.05, 3.05, 3.05]}, "next_atom_beyond_those_A": 3.89, "Voronoi_volume_A3": 15.4}, "nearest_atom_to_that_site_now_A": 1.94, "over_the_lowest_form_eV": {"r²SCAN": 0.21}}, {"form": "D", "emptiest_Mo_site_before_it_was_emptied": {"height_A": 1.22, "neighbours_A": {"Mo": [2.44, 2.57, 2.66, 2.67, 2.67, 2.74, 2.83, 2.96, 3.05, 3.05, 3.05]}, "next_atom_beyond_those_A": 3.89, "Voronoi_volume_A3": 15.4}, "nearest_atom_to_that_site_now_A": 2.01, "host_atoms_well_off_their_sites": 1, "over_the_lowest_form_eV": {"r²SCAN": 0.22}}, {"form": "E", "emptiest_Mo_site_before_it_was_emptied": {"height_A": 1.22, "neighbours_A": {"Mo": [2.44, 2.57, 2.66, 2.67, 2.67, 2.74, 2.83, 2.96, 3.05, 3.05, 3.05]}, "next_atom_beyond_those_A": 3.89, "Voronoi_volume_A3": 15.4}, "nearest_atom_to_that_site_now_A": 2.13, "host_atoms_well_off_their_sites": 2, "over_the_lowest_form_eV": {"r²SCAN": 0.33}}, {"form": "F", "emptiest_Mo_site_before_it_was_emptied": {"height_A": 1.92, "neighbours_A": {"Mo": [2.66, 2.67, 2.67, 2.73, 2.74, 2.75, 2.76, 3.11, 3.18, 3.18, 3.19, 3.22, 3.29]}, "next_atom_beyond_those_A": 3.83, "Voronoi_volume_A3": 17.0}, "nearest_atom_to_that_site_now_A": 1.42, "host_atoms_well_off_their_sites": 3, "over_the_lowest_form_eV": {"r²SCAN": 0.74}}, {"form": "G", "emptiest_Mo_site_before_it_was_emptied": {"height_A": 1.92, "neighbours_A": {"Mo": [2.66, 2.67, 2.67, 2.73, 2.74, 2.75, 2.76, 3.11, 3.18, 3.18, 3.19, 3.22, 3.29]}, "next_atom_beyond_those_A": 3.83, "Voronoi_volume_A3": 17.0}, "nearest_atom_to_that_site_now_A": 1.49, "host_atoms_well_off_their_sites": 4, "over_the_lowest_form_eV": {"r²SCAN": 0.76}}, {"form": "H", "emptiest_Mo_site_before_it_was_emptied": {"height_A": 3.78, "neighbours_A": {"Mo": [2.57, 2.71, 2.72, 2.72, 2.73, 2.73, 2.73, 2.74, 3.13, 3.13, 3.14, 3.18, 3.18, 3.19]}, "next_atom_beyond_those_A": 4.44, "Voronoi_volume_A3": 15.4}, "nearest_atom_to_that_site_now_A": 1.54, "host_atoms_well_off_their_sites": 1, "over_the_lowest_form_eV": {"r²SCAN": 1.23}}, {"form": "I", "emptiest_Mo_site_before_it_was_emptied": {"height_A": 1.92, "neighbours_A": {"Mo": [2.66, 2.67, 2.67, 2.73, 2.74, 2.75, 2.76, 3.11, 3.18, 3.18, 3.19, 3.22, 3.29]}, "next_atom_beyond_those_A": 3.83, "Voronoi_volume_A3": 17.0}, "nearest_atom_to_that_site_now_A": 2.31, "over_the_lowest_form_eV": {"r²SCAN": 1.42}}], "formation_energy_eV": {"r²SCAN": 0.92, "PBEsol": 0.93, "RPBE": 0.87}, "main_hops": [{"hop": 1, "between_forms": ["A", "C"], "atoms_that_move_A": [["Mo", 0.99]], "Mo_at_the_top": {"height_A": 1.45, "neighbours_A": {"Mo": [2.69, 2.7, 2.71, 2.8, 2.85, 2.94, 2.97, 3.01, 3.04, 3.24, 3.31]}, "next_atom_beyond_those_A": 3.42, "Voronoi_volume_A3": 17.8, "Bader_charge_e": 0.17}, "top_over_its_two_ends_eV": {"r²SCAN": [0.32, 0.11]}, "top_over_the_lowest_form_eV": {"r²SCAN": 0.32}}, {"hop": 2, "between_forms": ["G", "A"], "atoms_that_move_A": [["Mo", 1.34], ["Mo", 0.99]], "Mo_at_the_top": {"height_A": 1.39, "neighbours_A": {"Mo": [2.55, 2.64, 2.64, 2.65, 2.69, 2.72, 2.83, 2.96, 3.14]}, "next_atom_beyond_those_A": 3.25, "Voronoi_volume_A3": 16.5, "Bader_charge_e": 0.0}, "top": "Its higher end, as no barrier was found between the two.", "top_over_its_two_ends_eV": {"r²SCAN": [0.0, 0.76]}, "top_over_the_lowest_form_eV": {"r²SCAN": 0.76}}, {"hop": 3, "between_forms": ["G", "A"], "atoms_that_move_A": [["Mo", 1.44], ["Mo", 1.11]], "Mo_at_the_top": {"height_A": 1.39, "neighbours_A": {"Mo": [2.63, 2.64, 2.72, 2.73, 2.73, 2.75, 2.86, 2.86, 3.23, 3.3, 3.3, 3.37]}, "next_atom_beyond_those_A": 4.05, "Voronoi_volume_A3": 17.1, "Bader_charge_e": 0.02}, "top_over_its_two_ends_eV": {"r²SCAN": [0.04, 0.81]}, "top_over_the_lowest_form_eV": {"r²SCAN": 0.81}}, {"hop": 4, "between_forms": ["G", "C"], "atoms_that_move_A": [["Mo", 1.97], ["Mo", 1.23], ["Mo", 1.18], ["Mo", 0.81]], "Mo_at_the_top": {"height_A": 1.37, "neighbours_A": {"Mo": [2.6, 2.64, 2.66, 2.71, 2.73, 2.73, 2.75, 2.79]}, "next_atom_beyond_those_A": 3.19, "Voronoi_volume_A3": 16.5, "Bader_charge_e": 0.0}, "top_over_its_two_ends_eV": {"r²SCAN": [0.07, 0.63]}, "top_over_the_lowest_form_eV": {"r²SCAN": 0.84}}], "lowest_route_along_[1-10]": {"hops_in_a_repeat": 2, "repeat_A": {"[1-10]": 4.46, "[11-2]": 0.0}, "highest_hop": 3, "migration_barrier_eV": {"r²SCAN": 0.81, "PBEsol": 0.66, "RPBE": 0.64}}, "lowest_route_along_[11-2]": {"hops_in_a_repeat": 3, "repeat_A": {"[1-10]": 2.23, "[11-2]": 3.86}, "highest_hop": 4, "migration_barrier_eV": {"r²SCAN": 0.84, "PBEsol": 0.66, "RPBE": 0.64}}}, {"defect": "the Mo interstitial", "searched": {"PET-MAD": {"starts": 148, "forms": 21, "paths": 467}, "r²SCAN": {"forms": 8, "paths": 3, "further_tops_looked_at": 2}}, "forms": [{"form": "A", "Mo_atom_farthest_off_a_site": {"height_A": 0.35, "neighbours_A": {"Mo": [2.31, 2.5, 2.65, 2.67, 2.69, 2.77, 2.83, 2.88, 2.99, 3.01, 3.03]}, "next_atom_beyond_those_A": 3.42, "Voronoi_volume_A3": 14.6, "from_the_nearest_Mo_site_A": 1.58, "Bader_charge_e": -0.08}, "host_atoms_well_off_their_sites": 4, "over_the_lowest_form_eV": {"r²SCAN": 0.0}}, {"form": "B", "Mo_atom_farthest_off_a_site": {"height_A": 0.0, "neighbours_A": {"Mo": [2.32, 2.32, 2.65, 2.65, 2.65, 2.85, 2.85, 2.88, 2.9, 2.95, 2.95]}, "next_atom_beyond_those_A": 3.86, "Voronoi_volume_A3": 14.1, "from_the_nearest_Mo_site_A": 1.91, "Bader_charge_e": -0.18}, "host_atoms_well_off_their_sites": 1, "over_the_lowest_form_eV": {"r²SCAN": 0.22}}, {"form": "C", "Mo_atom_farthest_off_a_site": {"height_A": 0.23, "neighbours_A": {"Mo": [2.31, 2.42, 2.61, 2.64, 2.68, 2.71, 2.84, 2.88, 2.95, 3.02, 3.04]}, "next_atom_beyond_those_A": 3.48, "Voronoi_volume_A3": 14.2, "from_the_nearest_Mo_site_A": 1.72, "Bader_charge_e": -0.13}, "host_atoms_well_off_their_sites": 3, "over_the_lowest_form_eV": {"r²SCAN": 0.3}}, {"form": "D", "Mo_atom_farthest_off_a_site": {"height_A": 0.17, "neighbours_A": {"Mo": [2.31, 2.39, 2.62, 2.69, 2.7, 2.7, 2.75, 2.95, 2.95, 3.0, 3.01]}, "next_atom_beyond_those_A": 3.52, "Voronoi_volume_A3": 14.2, "from_the_nearest_Mo_site_A": 1.76, "Bader_charge_e": -0.16}, "host_atoms_well_off_their_sites": 2, "over_the_lowest_form_eV": {"r²SCAN": 0.36}}, {"form": "E", "Mo_atom_farthest_off_a_site": {"height_A": 0.26, "neighbours_A": {"Mo": [2.31, 2.44, 2.63, 2.66, 2.68, 2.72, 2.86, 2.86, 2.96, 2.98, 3.02]}, "next_atom_beyond_those_A": 3.58, "Voronoi_volume_A3": 14.3, "from_the_nearest_Mo_site_A": 1.66, "Bader_charge_e": -0.12}, "host_atoms_well_off_their_sites": 3, "over_the_lowest_form_eV": {"r²SCAN": 0.43}}, {"form": "F", "Mo_atom_farthest_off_a_site": {"height_A": 0.18, "neighbours_A": {"Mo": [2.31, 2.39, 2.65, 2.66, 2.67, 2.71, 2.88, 2.89, 2.93, 2.98, 3.01]}, "next_atom_beyond_those_A": 3.64, "Voronoi_volume_A3": 14.2, "from_the_nearest_Mo_site_A": 1.75, "Bader_charge_e": -0.16}, "host_atoms_well_off_their_sites": 2, "over_the_lowest_form_eV": {"r²SCAN": 0.44}}], "formation_energy_eV": {"r²SCAN": 1.03, "PBEsol": 1.07, "RPBE": 0.99}, "main_hops": [{"hop": 1, "between_forms": ["A", "A"], "atoms_that_move_A": [["Mo", 2.54], ["Mo", 2.51]], "Mo_at_the_top": {"height_A": 2.74, "neighbours_A": {"Mo": [2.48, 2.57, 2.6, 2.64, 2.68, 2.74, 2.81, 2.94, 3.07]}, "next_atom_beyond_those_A": 3.55, "Voronoi_volume_A3": 16.8, "Bader_charge_e": 0.02}, "top_over_its_two_ends_eV": {"r²SCAN": [1.25, 1.25]}, "top_over_the_lowest_form_eV": {"r²SCAN": 1.25}}], "lowest_route_along_[1-10]": {"hops_in_a_repeat": 1, "repeat_A": {"[1-10]": 2.23, "[11-2]": 3.86}, "highest_hop": 1, "migration_barrier_eV": {"r²SCAN": 1.25, "PBEsol": 1.3, "RPBE": 1.16}}, "lowest_route_along_[11-2]": {"hops_in_a_repeat": 1, "repeat_A": {"[1-10]": 2.23, "[11-2]": 3.86}, "highest_hop": 1, "migration_barrier_eV": {"r²SCAN": 1.25, "PBEsol": 1.3, "RPBE": 1.16}}}], "result": {"in the perfect crystal": {"carried_in_r²SCAN_by": "the Mo vacancy", "activation_energy_eV": {"r²SCAN": 4.42, "PBEsol": 4.22, "RPBE": 3.95}}, "along [1-10]": {"carried_in_r²SCAN_by": "the Mo vacancy", "activation_energy_eV": {"r²SCAN": 1.73, "PBEsol": 1.58, "RPBE": 1.51}}, "along [11-2]": {"carried_in_r²SCAN_by": "the Mo vacancy", "activation_energy_eV": {"r²SCAN": 1.76, "PBEsol": 1.58, "RPBE": 1.51}}, "easiest_direction_less_the_perfect_crystal_eV": {"r²SCAN": -2.69, "PBEsol": -2.64, "RPBE": -2.44}, "agreement": "The methods agree on the sign. In r²SCAN, PBEsol and RPBE the activation energy is lower along the boundary. They span 0.25 eV, or 9% of the largest.", "log10_rates": {"about": "The common logarithm of (kT/h) exp(−E/kT), per second, with that activation energy as E. The prefactor is assumed, and entropies and correlation are left out, so it may be off by a few powers of ten.", "at_100_C": {"easiest direction": {"r²SCAN": -10.5, "PBEsol": -8.4, "RPBE": -7.5, "spread": 3.0}, "perfect crystal": {"r²SCAN": -46.8, "PBEsol": -44.1, "RPBE": -40.5, "spread": 6.3}}, "at_400_C": {"easiest direction": {"r²SCAN": 0.2, "PBEsol": 1.3, "RPBE": 1.8, "spread": 1.6}, "perfect crystal": {"r²SCAN": -19.9, "PBEsol": -18.4, "RPBE": -16.4, "spread": 3.5}}}}, "structures": {"of": "the Mo vacancy, at the boundary, relaxed in r²SCAN", "cell_A": [[8.9117, 0.0, 0.0], [4.4559, 7.7178, 0.0], [0.0, 0.0, 27.8113]], "boundary_at_z_A": 13.91, "symbols": "Mo Mo Mo Mo Mo Mo Mo Mo Mo Mo Mo Mo Mo Mo Mo Mo Mo Mo Mo Mo Mo Mo Mo Mo Mo Mo Mo Mo Mo Mo Mo Mo Mo Mo Mo Mo Mo Mo Mo Mo Mo Mo Mo Mo Mo Mo Mo Mo Mo Mo Mo Mo Mo Mo Mo Mo Mo Mo Mo Mo Mo Mo Mo Mo Mo Mo Mo Mo Mo Mo Mo Mo Mo Mo Mo Mo Mo Mo Mo Mo Mo Mo Mo Mo Mo Mo Mo Mo Mo Mo Mo Mo Mo Mo Mo Mo Mo Mo Mo Mo Mo Mo Mo Mo Mo Mo Mo Mo Mo Mo Mo Mo Mo Mo Mo Mo Mo Mo Mo", "lowest_form_A": [[3.34, 1.93, 0.01], [1.06, 0.78, 1.22], [5.52, 3.34, 1.92], [5.62, 3.09, 25.91], [1.17, 0.51, 26.6], [5.57, 5.79, 0.01], [3.29, 4.64, 1.22], [7.74, 7.2, 1.92], [7.85, 6.95, 25.91], [3.4, 4.37, 26.6], [7.8, 1.93, 0.01], [5.51, 0.78, 1.22], [9.97, 3.34, 1.92], [10.08, 3.09, 25.91], [5.63, 0.51, 26.6], [10.03, 5.79, 0.01], [7.74, 4.64, 1.22], [12.2, 7.2, 1.92], [12.31, 6.95, 25.91], [7.85, 4.37, 26.6], [3.28, 2.06, 2.87], [1.06, 0.77, 3.81], [5.52, 3.35, 4.7], [3.29, 2.06, 5.62], [1.06, 0.77, 6.54], [5.52, 3.35, 7.46], [3.29, 2.06, 8.37], [1.06, 0.77, 9.29], [5.52, 3.34, 10.19], [3.3, 2.06, 11.12], [1.06, 0.78, 12.03], [3.26, 2.08, 13.88], [5.52, 3.35, 12.93], [1.07, 0.91, 14.89], [3.39, 1.89, 16.67], [5.63, 3.07, 17.83], [1.17, 0.56, 18.45], [3.36, 1.82, 19.42], [5.62, 3.09, 20.4], [1.17, 0.52, 21.27], [3.39, 1.8, 22.19], [5.63, 3.08, 23.12], [1.17, 0.52, 24.02], [3.4, 1.79, 24.95], [5.51, 5.92, 2.87], [3.29, 4.63, 3.81], [7.74, 7.21, 4.7], [5.52, 5.92, 5.62], [3.29, 4.63, 6.54], [7.74, 7.2, 7.46], [5.52, 5.92, 8.37], [3.29, 4.63, 9.29], [7.75, 7.2, 10.19], [5.52, 5.92, 11.12], [3.28, 4.63, 12.03], [7.74, 7.19, 12.92], [5.52, 5.91, 13.82], [7.72, 7.18, 15.43], [3.15, 4.55, 14.94], [5.58, 5.78, 16.63], [7.89, 6.92, 17.83], [3.37, 4.36, 18.48], [5.63, 5.66, 19.45], [7.84, 6.95, 20.39], [3.39, 4.36, 21.28], [5.62, 5.66, 22.2], [7.85, 6.94, 23.12], [3.4, 4.38, 24.02], [5.63, 5.65, 24.95], [7.74, 2.06, 2.87], [5.52, 0.77, 3.8], [9.97, 3.35, 4.7], [7.74, 2.06, 5.62], [5.52, 0.77, 6.54], [9.97, 3.35, 7.46], [7.75, 2.06, 8.37], [5.52, 0.77, 9.28], [9.98, 3.34, 10.2], [7.74, 2.06, 11.12], [5.52, 0.77, 12.05], [9.98, 3.34, 12.94], [7.79, 2.08, 13.88], [7.92, 4.54, 14.97], [5.53, 0.76, 14.79], [7.78, 1.9, 16.66], [10.06, 3.14, 17.37], [5.62, 0.52, 18.59], [7.89, 1.81, 19.42], [10.08, 3.09, 20.31], [5.63, 0.51, 21.27], [7.86, 1.8, 22.19], [10.08, 3.08, 23.11], [5.62, 0.52, 24.02], [7.86, 1.79, 24.95], [9.97, 5.92, 2.87], [7.75, 4.63, 3.81], [12.2, 7.21, 4.7], [9.97, 5.92, 5.62], [7.74, 4.63, 6.54], [12.2, 7.2, 7.46], [9.97, 5.91, 8.37], [7.75, 4.63, 9.29], [12.2, 7.2, 10.19], [9.98, 5.92, 11.12], [7.76, 4.63, 12.03], [12.22, 7.19, 12.91], [9.98, 5.87, 13.88], [12.24, 7.18, 15.42], [5.53, 3.36, 15.44], [10.04, 5.76, 16.66], [12.28, 6.93, 17.82], [7.87, 4.36, 18.5], [10.08, 5.62, 19.44], [12.32, 6.94, 20.39], [7.86, 4.36, 21.28], [10.08, 5.64, 22.2], [12.31, 6.94, 23.12], [7.85, 4.38, 24.02], [10.08, 5.65, 24.95]], "top_of_the_easiest_route_A": [[3.34, 1.93, 0.01], [1.06, 0.78, 1.22], [5.52, 3.34, 1.92], [5.62, 3.09, 25.91], [1.17, 0.51, 26.6], [5.57, 5.79, 0.01], [3.29, 4.64, 1.22], [7.74, 7.2, 1.92], [7.85, 6.95, 25.91], [3.4, 4.37, 26.6], [7.8, 1.93, 0.01], [5.51, 0.78, 1.22], [9.97, 3.34, 1.92], [10.08, 3.09, 25.91], [5.63, 0.51, 26.6], [10.03, 5.79, 0.01], [7.74, 4.64, 1.22], [12.2, 7.2, 1.92], [12.31, 6.95, 25.91], [7.85, 4.37, 26.6], [3.29, 2.06, 2.87], [1.07, 0.76, 3.81], [5.52, 3.34, 4.7], [3.3, 2.05, 5.62], [1.08, 0.76, 6.54], [5.54, 3.34, 7.46], [3.31, 2.04, 8.39], [1.08, 0.76, 9.29], [5.55, 3.32, 10.21], [3.31, 2.03, 11.1], [1.09, 0.76, 12.03], [3.37, 1.96, 13.93], [5.5, 3.3, 12.88], [1.2, 0.92, 15.03], [3.42, 1.84, 16.61], [5.54, 3.07, 17.71], [1.15, 0.54, 18.52], [3.36, 1.83, 19.45], [5.62, 3.11, 20.37], [1.16, 0.52, 21.27], [3.38, 1.81, 22.19], [5.62, 3.09, 23.11], [1.16, 0.52, 24.02], [3.4, 1.8, 24.95], [5.52, 5.92, 2.87], [3.3, 4.62, 3.81], [7.75, 7.2, 4.7], [5.53, 5.91, 5.62], [3.3, 4.62, 6.54], [7.76, 7.19, 7.46], [5.54, 5.9, 8.38], [3.31, 4.61, 9.29], [7.77, 7.17, 10.2], [5.55, 5.89, 11.12], [3.31, 4.59, 12.04], [7.76, 7.21, 12.86], [5.42, 5.91, 13.82], [7.66, 6.55, 15.28], [3.12, 4.25, 15.28], [5.45, 5.79, 16.65], [7.84, 7.04, 17.71], [3.36, 4.38, 18.54], [5.62, 5.67, 19.43], [7.84, 6.95, 20.36], [3.38, 4.38, 21.28], [5.62, 5.66, 22.2], [7.85, 6.95, 23.11], [3.39, 4.38, 24.02], [5.62, 5.66, 24.95], [7.75, 2.06, 2.87], [5.52, 0.76, 3.8], [9.98, 3.34, 4.71], [7.75, 2.05, 5.62], [5.53, 0.76, 6.54], [9.99, 3.33, 7.46], [7.76, 2.04, 8.38], [5.54, 0.75, 9.28], [9.99, 3.33, 10.21], [7.78, 2.05, 11.12], [5.55, 0.74, 12.03], [10.06, 3.3, 12.96], [7.81, 1.96, 13.86], [8.82, 3.94, 15.3], [5.55, 0.7, 14.89], [7.82, 1.83, 16.71], [10.13, 3.07, 17.54], [5.6, 0.54, 18.57], [7.85, 1.85, 19.44], [10.05, 3.1, 20.34], [5.61, 0.52, 21.28], [7.84, 1.81, 22.2], [10.07, 3.09, 23.11], [5.62, 0.52, 24.02], [7.85, 1.8, 24.95], [9.97, 5.92, 2.87], [7.75, 4.62, 3.81], [12.21, 7.2, 4.71], [9.98, 5.91, 5.62], [7.76, 4.62, 6.54], [12.22, 7.19, 7.46], [9.99, 5.9, 8.38], [7.77, 4.61, 9.31], [12.23, 7.18, 10.19], [9.99, 5.88, 11.12], [7.78, 4.6, 12.16], [12.22, 7.18, 12.89], [10.07, 5.87, 13.85], [12.26, 7.13, 15.4], [5.97, 3.6, 15.33], [10.1, 5.77, 16.69], [12.26, 6.98, 17.81], [7.82, 4.4, 18.41], [10.04, 5.65, 19.44], [12.29, 6.96, 20.4], [7.84, 4.38, 21.26], [10.07, 5.66, 22.2], [12.3, 6.95, 23.12], [7.85, 4.38, 24.02], [10.08, 5.65, 24.95]]}, "run_times": ["search for forms and paths on the learned potential PET-MAD, 3 runs (119 to 129 atoms): 23 to 1,881 s each on 16 vCPUs (AMD EPYC, Intel Xeon).", "r²SCAN relaxations of forms, paths and saddles in the DFT code, 51 runs (119 to 129 atoms): 190 to 8,907 s each on 8 vCPUs (AMD EPYC, AMD EPYC 9755, Intel Xeon).", "search for forms and paths on the learned potential PET-MAD, 30 runs (119 to 129 atoms): 1 to 1,625 s each on 8 vCPUs (AMD EPYC, Intel Xeon).", "r²SCAN single point, with a search for lower electronic states, in the DFT code, 14 runs (119 to 128 atoms): 265 to 799 s each on 16 vCPUs (AMD EPYC).", "PBEsol stresses of the perfect crystal, for its lattice, in the DFT code (1 atoms): 5 s on 16 vCPUs (AMD EPYC).", "PBEsol single point, with a search for lower electronic states, in the DFT code, 7 runs (119 to 127 atoms): 18 to 26 s each on one H200.", "PBEsol single point, with a search for lower electronic states, in the DFT code, 4 runs (119 to 129 atoms): 18 to 21 s each on one H100.", "RPBE stresses of the perfect crystal, for its lattice, in the DFT code (1 atoms): 4 s on 16 vCPUs (AMD EPYC).", "RPBE single point, with a search for lower electronic states, in the DFT code, 7 runs (119 to 127 atoms): 15 to 26 s each on one H200.", "r²SCAN single point, with a search for lower electronic states, in the DFT code, 8 runs (121 to 127 atoms): 33 to 50 s each on one H200.", "PBEsol single point, with a search for lower electronic states, in the DFT code, 2 runs (120 to 128 atoms): 143 to 201 s each on 16 vCPUs (AMD EPYC).", "RPBE single point, with a search for lower electronic states, in the DFT code, 2 runs (120 to 128 atoms): 108 to 193 s each on 16 vCPUs (AMD EPYC).", "r²SCAN single point, with a search for lower electronic states, in the DFT code, 4 runs (127 to 129 atoms): 32 to 34 s each on one H100.", "RPBE single point, with a search for lower electronic states, in the DFT code, 4 runs (127 to 129 atoms): 17 to 18 s each on one H100.", "r²SCAN relaxations of forms, paths and saddles in the DFT code, 2 runs (129 atoms): 15 to 31 s each on one H100."]}